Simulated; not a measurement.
{"formula": "Y2Ru4Ge3P", "space_group": "P4mm", "property": "Bader charges", "method": {"name": "r²SCAN, with Bader's analysis of the density", "program": "our DFT code", "known_error": "In our tests on over 100 crystals, our DFT code's and VASP's mean charges of an element differed by 0.01 e in the median, and by about 0.3 e at most, in perchlorates, where our DFT code's match a calculation with all the electrons."}, "notes": ["Sites are numbered by element in the order of the structure's list, and are given only where an element's atoms differ by 0.05 e or more.", "A Bader charge is not an oxidation state: in a salt it's usually smaller, and in an alloy it also counts how the atoms share the space.", "Our own script averages the atoms' charges, and gives any maximum of the density on a bond between two like atoms of a non-metal or metalloid to those atoms.", "Electrons between the atoms, as in an electride, count as an atom's unless the density has a maximum there."], "values": {"mean_charges_e": {"Y": 1.78, "Ru": -0.59, "Ge": -0.2, "P": -0.59}, "charges_of_unlike_sites_e": {"Ru1": -0.69, "Ru2": -0.5, "Ge1": -0.25, "Ge2": -0.24, "Ge3": -0.12}, "mean_basin_volumes_Å3": {"Y": 15.2, "Ru": 18.4, "Ge": 16.7, "P": 16.4}}, "structure": {"cell": {"a": 4.175, "c": 9.799}, "sites": [["Y", "1a", 0, 0, 0], ["Y", "1b", 0.5, 0.5, 0.493], ["Ru", "2c", 0.5, 0, 0.2439], ["Ru", "2c", 0.5, 0, 0.7582], ["Ge", "1a", 0, 0, 0.3679], ["Ge", "1a", 0, 0, 0.6284], ["Ge", "1b", 0.5, 0.5, 0.1194], ["P", "1b", 0.5, 0.5, 0.8619]], "relaxed_in": "r²SCAN", "starting_structure": "a guess, made by putting other elements into another crystal's structure, and relaxing or resizing it with learned potentials"}, "ground_state": {"method": "r²SCAN", "program": "our DFT code", "energy_above_hull_meV_per_atom": 1, "magnetic_order": "none"}, "run_times": {"this_property": ["Our DFT code, r²SCAN single point with Bader charges (10 atoms, 576 k-points): 45 s on 4 vCPUs (AMD EPYC)."]}}